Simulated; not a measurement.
{"formula": "AgTeO4", "space_group": "Pca2_1", "property": "band gap", "method": {"name": "HSE06, without phonons or spin–orbit coupling", "program": "dft", "known_error": "We have no test on such magnets, and in our tests on 44 magnetic insulators of 3d metals HSE06 missed the measured gap by 0.7 eV on average."}, "notes": ["HSE06's band edges were sought on its k-mesh, at points where the ground state's bands lie at or near their edges, and where its own levels pointed to a narrower gap. So a place that symmetry doesn't fix is usually taken from those bands, and is only rough.", "HSE06 with spin–orbit coupling isn't set up here for magnets.", "Spin–orbit coupling, which is left out, may change this gap.", "Coordinates of k are in the reciprocal axes of the conventional cell.", "The remaining notes are on the crystal's structure and ground state.", "r²SCAN can choose the wrong magnetic order, or give one to a crystal that really has none."], "structure": {"cell": {"a": 5.428, "b": 4.854, "c": 11.11}, "sites": [["Ag", "4a", 0.2282, 0.2458, 0], ["Te", "4a", 0.0889, 0.7508, 0.2442], ["O", "4a", 0.0513, 0.6088, 0.0851], ["O", "4a", 0.091, 0.8886, 0.4041], ["O", "4a", 0.1219, 0.9471, 0.6869], ["O", "4a", 0.2104, 0.4443, 0.7963]], "relaxed_in": "r²SCAN", "starting_structure": "a guess, made by putting other elements into another crystal's structure, and relaxing or resizing it with learned potentials"}, "values": {"band_gap_eV": 1.66, "gap_type": "indirect", "valence_top_at": "zone-boundary point k = (0.5, 0.5, 0)", "conduction_bottom_at": "near k = (0.41, 0.07, 0.02)", "least_direct_gap_eV": 1.91, "least_direct_gap_at": "near k = (0.43, 0.14, 0)", "band_gap_with_spin_orbit_eV": null, "sizes_of_the_largest_moments_within_atomic_spheres_μB": {"Ag": 0.5}}, "ground_state": {"method": "r²SCAN", "program": "dft", "energy_above_hull_meV_per_atom": 15, "band_gap_eV": 0.3, "band_gap_with_spin_orbit_eV": 0.25, "magnetic_order": "antiferromagnetic"}, "notes_on_the_results": {"notes": ["The remaining notes are on the crystal's structure and ground state.", "The crystal's relaxation began in space group P2_1/c with 24 atoms in the primitive cell, and didn't keep that symmetry.", "The crystal lies 15 meV per atom above another structure of this formula, one built by analogy with a form of AgNpO₄, in space group P2_1/c."]}, "run_times": {"this_property": ["HSE06 single point with band energies, 7 runs (24 atoms, 24 k-points, spin-polarised): from 96 s to 2.4 min (both of those: bands at 11 k-points) on 16 vCPUs (AMD EPYC), summing to 13 min."]}}